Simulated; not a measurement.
{"formula": "Ca3Pt4Sn4", "space_group": "I-43m", "property": "Bader charges", "method": {"name": "r²SCAN, with Bader's analysis of the density", "program": "our DFT code", "known_error": "In our tests on over 100 crystals, our DFT code's and VASP's mean charges of an element differed by 0.01 e in the median, and by about 0.3 e at most, in perchlorates, where our DFT code's match a calculation with all the electrons."}, "notes": ["A Bader charge is not an oxidation state: in a salt it's usually smaller, and in an alloy it also counts how the atoms share the space.", "Our own script averages the atoms' charges, and gives any maximum of the density on a bond between two like atoms of a non-metal or metalloid to those atoms.", "Electrons between the atoms, as in an electride, count as an atom's unless the density has a maximum there.", "The values leave out spin–orbit coupling."], "structure": {"cell": {"a": 8.145}, "sites": [["Ca", "6b", 0, 0.5, 0.5], ["Pt", "8c", 0.1418, 0.1418, 0.1418], ["Sn", "8c", 0.3191, 0.3191, 0.3191]], "relaxed_in": "r²SCAN", "starting_structure": "a guess, made by putting other elements into a known structure and scaling its cell"}, "values": {"mean_charges_e": {"Ca": 1.44, "Pt": -1.36, "Sn": 0.28}, "mean_basin_volumes_Å3": {"Ca": 16.2, "Pt": 29.4, "Sn": 26.0}}, "ground_state": {"method": "r²SCAN", "program": "our DFT code", "energy_above_hull_meV_per_atom": 193, "magnetic_order": "none"}, "run_times": {"this_property": ["Our DFT code, r²SCAN single point with Bader charges (11 atoms, 7×7×7 k-mesh): 38 s on 4 vCPUs (Intel Xeon)."]}}